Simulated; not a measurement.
{"formula": "La2Mn3Sn5", "space_group": "Ibam", "property": "altermagnetism and spin splitting", "method": {"name": "r²SCAN", "program": "dft", "known_error": "Its classing of a given order agreed with a second analysis for all 137 antiferromagnets in our tests, so it is as sure as the calculated order and structure."}, "notes": ["The values leave out spin–orbit coupling.", "The remaining notes are on the crystal's structure and ground state.", "r²SCAN can give a metal moments that are too large, or that the real one lacks, and can choose the wrong order."], "caution": "The crystal's structure or ground state is in some doubt; see the notes after the results.", "structure": {"cell": {"a": 10.903, "b": 13.676, "c": 6.518}, "sites": [["La", "8j", 0.2327, 0.358, 0], ["Mn", "4a", 0, 0, 0.25], ["Mn", "8j", 0.0858, 0.6438, 0], ["Sn", "4b", 0.5, 0, 0.25], ["Sn", "8g", 0, 0.213, 0.25], ["Sn", "8j", 0.1818, 0.0887, 0]], "relaxed_in": "r²SCAN", "starting_structure": "a guess, made by putting other elements into a known structure and scaling its cell"}, "values": {"is_altermagnet": false, "largest_spin_moment_within_a_sphere_μB": 3.97, "best_other_order_less_best_altermagnet_meV_per_magnetic_atom": -29}, "ground_state": {"method": "r²SCAN", "program": "dft", "energy_above_hull_meV_per_atom": 71, "magnetic_order": "antiferromagnetic"}, "notes_on_the_results": {"notes": ["In the calculated order, spins are opposed in all of the Mn1–Mn1 pairs at 3.26 Å and in all of the Mn2–Mn2 pairs at 3.76 Å. An element's sites are numbered as they come in the structure. The real crystal's pattern can be another.", "It isn't an altermagnet, since a translation takes one spin's atoms to the other's, which makes the two spins' bands the same at every k-point. Of the orders that were searched, the best altermagnet lies 29 meV per Mn higher. That compares the best order of each sort on the structure and k-points of the search's rougher runs, and so leaves out what each gains by relaxing.", "The remaining notes are on the crystal's structure and ground state.", "A non-collinear magnetic order, of which none was calculated, is likely to be lower.", "In its magnetic order, a distortion shifts atoms by up to 0.02 Å, which is averaged out in the structure that is given."]}}